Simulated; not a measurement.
{"material": "P6/mmm TaB₂(10-11) on R3c Ag₃AsSe₃(11-20)", "family": "metals on semiconductors and insulators", "design": {"substrate": "Ag3AsSe3", "film": "TaB2", "fit": 1}, "method": "One abrupt interface between two stoichiometric slabs in vacuum, at 0 K, with the film strained to the substrate. Indices are on the axes of each space group's standard setting. Each crystal was relaxed beforehand in r²SCAN+rVV10 in VASP. The learned potential PET-MAD ranked its faces and endings, and with D3 chose the arrangement, and but for magnetic metals and some other magnets set the film's thinning and inner displacements and each slab's far face, which DFT holds as they are. r²SCAN+rVV10 in our DFT code (PAW, 480 eV, dipole correction) relaxed up to 6 Å on each side of the interface, and the same atoms of each slab alone, for up to three pairs of endings. The values are those of the pair with the highest work of separation less the cost of its two cuts, which is the potential's less what the bare slabs gain in DFT. Band edges are those of the unstrained bulk crystals in HSE06, plus any spin–orbit shift from r²SCAN in VASP, lined up by the atoms' potentials in each slab's middle, and followed to the interface along any field there.", "check_against_measurements": {"summary": "The barriers were compared with published measurements on 249 pairs, whatever face was measured and with a pair's two barriers related by its measured gap, and were 0.45 eV off for electrons and 0.53 for holes (root mean square), with the largest misses on wide gaps. Their differences between two substrates under one metal beat predicting none, though for electrons only narrowly without the gaps of over 5 eV, but those between two metals on one substrate didn't: they were 0.44 eV off against 0.38, though 70% of those measured at 0.2 eV or more had the right sign. The works were compared with those of 62 pairs, mostly from liquid drops on ceramics or glass and then raised by 28% (the median by which the solid metals' calculated surface energies exceed their liquids' measured surface tensions), and were 0.76 J/m² too high on average, most of all on nitrides, SiC and diamond, and their differences were worse than predicting none (1.04 against 0.54 J/m²). The dipole is unchecked. Where two metals' barriers were calculated to differ by 0.65 eV or more, the measured difference was typically a third of that, so a ranking of metals is the calculation's, and may not hold in real contacts. The 25 electron barriers that were calculated at 0.6 eV or less, with 1.5 eV or more for holes, were 0.5 eV too low on average. About a fifth of the library was added after this comparison: most of its magnets, ordered alloys and semimetals, every crystal of over 24 atoms, and those with Pr, Nd or a noble gas. Eleven electron barriers with those metals, seven of them Cr's, were then 0.77 eV off, or 0.43 without Cr on BN, which was 2.2 eV too low. Three more were stopped unfinished.", "properties": {"electron barrier": {"bar": "missed, with an error in a change of substrate of 0.63 eV, against a bar of 0.40 and 1.31 for predicting no change", "least_change_taken_as_resolved": "0.65 eV"}, "hole barrier": {"bar": "missed, with an error in a change of substrate of 0.80 eV, against a bar of 0.40 and 1.71 for predicting no change", "least_change_taken_as_resolved": "0.8 eV"}}, "failed": {"a barrier's change between two metals on one substrate": "an error of 0.44 eV, against a bar of 0.40 and 0.38 for predicting no change", "work of separation": "an error in a change of 1.04 J/m², against a bar of 0.45 and 0.54 for predicting no change"}}, "known_limit": "Against measurements of liquid metals on crystals with a gap, this method's works of separation did worse than predicting no change. They are those of ideal, clean faces, and can be many times the measured ones, above all on diamond, SiC and nitrides.", "warnings": ["Nothing tests how far the two crystals would react in time, or whether this interface could be grown. Other faces, endings or oxygen contents can give very different values."], "caution": "Some of these results are doubtful; see the notes after them.", "substrate": {"formula": "Ag3AsSe3", "space_group": "R3c", "lattice_lengths_A": [11.353, 11.353, 8.671], "face": "(11-20)", "cells_in_the_ending": 1, "outer_planes_before_relaxing": "Ag, AgSe₂ at 0.6 Å, Ag at 1.3 Å, As₂Se at 2.4 Å", "on_the_relaxed_bare_face": "each element's outermost atom lies at a depth of 0.0 Å for Se, 0.7 Å for Ag and 2.0 Å for As", "hse06_gap_eV": 1.35, "r2scan_rvv10_gap_without_spin_orbit_coupling_eV": 0.9, "spin_orbit_coupling_included": true, "bare_ionisation_energy_eV": 5.14, "bare_electron_affinity_eV": 3.79}, "film": {"formula": "TaB2", "space_group": "P6/mmm", "lattice_lengths_A": [3.082, 3.082, 3.31], "face": "(10-11)", "cells_in_the_ending": 1, "outer_planes_before_relaxing": "B, Ta at 0.3 Å, B at 0.7 Å, B at 2.1 Å", "on_the_relaxed_bare_face": "each element's outermost atom lies at a depth of 0.0 Å for B and 0.4 Å for Ta", "note": "The lattice lengths are the unstrained crystal's, and the bare levels the strained film's.", "bare_work_function_eV": 4.48}, "fit": "9 cells of TaB₂(10-11) on 2 of Ag₃AsSe₃(11-20), with [4-51-3] along [1-102], in 113.7 Å² and 274 atoms; the film is strained by +0.8% and −4.4% in the plane and +1.0% along its normal", "values": {"electron_barrier_eV": 1.08, "hole_barrier_eV": 0.27, "work_of_separation_J_per_m2": 1.3, "shortest_distance_across_A": 2.05, "interface_dipole_eV": -0.39}, "standard_errors": {"electron_barrier_eV": 0.2, "hole_barrier_eV": 0.2, "interface_dipole_eV": 0.2}, "definitions": {"electron_barrier_eV": "The substrate's conduction edge less the Fermi level.", "hole_barrier_eV": "The Fermi level less the substrate's valence edge.", "work_of_separation_J_per_m2": "The energy to part the interface into two relaxed slabs, with the film still strained.", "shortest_distance_across_A": "The shortest distance between an atom of the substrate and one of the film.", "interface_dipole_eV": "How far joining raises the film's levels against the substrate's, from where a common vacuum level puts them.", "standard_errors": "Rough allowances for tied endings, a field in a slab, charge in r²SCAN's bands or a semimetal's gap on the k-mesh. They aren't statistical, and leave out the method's own error."}, "search": ["the learned potential PET-MAD, with D3's dispersion, relaxed 32 placings, and has a work of separation of 1.57 J/m² for this one", "Ag₃AsSe₃ ends, before relaxing and in one cell of its face, in Ag, AgSe₂ at 0.6 Å, Ag at 1.3 Å, As₂Se at 2.4 Å", "TaB₂ ends, before relaxing and in one cell of its face, in B, Ta at 0.3 Å, B at 0.7 Å, B at 2.1 Å"], "other_endings": [], "bonding": "shortest distance across 2.05 Å (B–Se, the film's atom first); contacts within 1.17 times their covalent radii and 0.7 Å of both atoms' shortest: B–Se 1.8 per nm² at 2.05 Å, B–Ag 7.0 per nm² at 2.24–2.63 Å, Ta–Se 6.2 per nm² at 2.63–2.73 Å, Ta–Ag 3.5 per nm² at 2.85–3.19 Å", "structure": {"cell_A": [[-3.666, 7.934, 0.0], [-10.662, -7.934, 0.0], [0.0, 0.0, 48.0]], "symbols": "Ag Ag Se Se Ag Se As As Se Ag Se Se Ag Ag Ag Ag Se Se Ag Se As As Se Ag Se Se Ag Ag Ag Ag Se Se Ag Se As As Se Ag Se Se Ag Ag Ag Ag Se Se Ag Se As As Se Ag Se Se Ag Ag Ag Ag Se Se Ag Se As As Se Ag Se Se Ag Ag Ag Ag Se Se Ag Se As As Se Ag Se Se Ag Ag Ag Ag Se Se Ag Se As As Se Ag Se Se Ag Ag Ag Ag Se Se Ag Se As As Se Ag Se Se Ag Ag B Ta B B Ta B B Ta B B Ta B B Ta B B Ta B B Ta B B Ta B B Ta B B Ta B B Ta B B Ta B B Ta B B Ta B B Ta B B Ta B B Ta B B Ta B B Ta B B Ta B B Ta B B Ta B B Ta B B Ta B B Ta B B Ta B B Ta B B Ta B B Ta B B Ta B B Ta B B Ta B B Ta B B Ta B B Ta B B Ta B B Ta B B Ta B B Ta B B Ta B B Ta B B Ta B B Ta B B Ta B B Ta B B Ta B B Ta B B Ta B B Ta B B Ta B B Ta B B Ta B B Ta B B Ta B", "substrate_atoms": 112, "positions_from_the_learned_potential_A": [[-3.12, 6.66, 7.51], [-9.95, -6.43, 7.82], [-3.15, 4.01, 7.39], [-4.57, 0.18, 6.82], [-5.27, 3.82, 8.88], [-9.05, -1.19, 8.75], [-12.36, -3.22, 9.14], [-3.36, 0.77, 8.82], [-10.98, -5.17, 9.71], [-3.62, 7.65, 10.25], [-3.23, 4.34, 10.98], [-4.61, 0.07, 10.84], [-9.41, -2.08, 11.17], [-5.3, 2.37, 11.78], [-2.03, 2.39, 12.3], [-12.64, -2.41, 12.82], [-0.89, 0.18, 12.89], [-10.1, -3.66, 13.07], [-10.5, -0.19, 13.61], [-3.57, 2.94, 14.61], [-6.76, 0.92, 14.8], [-5.01, 4.89, 14.8], [-12.48, -1.03, 14.99], [-12.25, -4.16, 15.99], [-1.19, 0.31, 16.53], [-9.81, -3.79, 16.72], [-3.73, 1.56, 16.78], [-10.94, -1.58, 17.31], [-3.86, 6.36, 17.97], [-10.81, -6.37, 18.49], [-2.73, 4.14, 18.56], [-4.77, 0.31, 18.75], [-5.17, 3.78, 19.29], [-8.9, -1.03, 20.29], [-12.09, -3.04, 20.48], [-3.17, 0.92, 20.48], [-10.65, -5.0, 20.66], [-14.08, -0.19, 21.66], [-3.02, 4.27, 22.2], [-4.48, 0.18, 22.39], [-9.06, -2.41, 22.46], [-5.61, 2.39, 22.98], [-1.95, 2.88, 24.07], [-12.32, -2.13, 23.79], [-0.97, 0.52, 24.06], [-10.05, -3.64, 24.43], [-10.51, -0.18, 25.41], [-3.61, 3.21, 26.12], [-10.0, -6.72, 25.59], [-5.13, 5.07, 26.16], [-12.87, -1.0, 26.05], [-2.56, 4.26, 28.2], [-1.86, 0.03, 28.38], [-10.18, -3.93, 27.76], [-4.38, 1.55, 28.01], [-11.18, -1.53, 27.94], [-6.62, -1.27, 7.51], [-6.45, 1.5, 7.82], [-6.65, -3.92, 7.39], [-11.74, 0.18, 6.82], [-8.77, -4.11, 8.88], [-1.89, -1.19, 8.75], [-5.19, -3.22, 9.14], [-10.52, 0.77, 8.82], [-7.48, 2.76, 9.71], [-7.12, -0.28, 10.25], [-6.73, -3.59, 10.98], [-11.77, 0.07, 10.84], [-5.91, 5.85, 11.17], [-8.8, -5.56, 11.78], [-9.19, 2.39, 12.3], [-5.47, -2.41, 12.82], [-8.06, 0.18, 12.89], [-6.61, 4.27, 13.07], [-3.34, -0.19, 13.61], [-7.07, -5.0, 14.61], [-10.25, -7.01, 14.8], [-8.51, -3.04, 14.8], [-5.32, -1.03, 14.99], [-8.75, 3.78, 15.99], [-8.35, 0.31, 16.53], [-6.31, 4.14, 16.72], [-10.89, 1.56, 16.78], [-3.77, -1.58, 17.31], [-7.36, -1.58, 17.97], [-7.31, 1.56, 18.49], [-6.23, -3.79, 18.56], [-11.94, 0.31, 18.75], [-8.67, -4.16, 19.29], [-1.74, -1.03, 20.29], [-4.92, -3.04, 20.48], [-10.34, 0.92, 20.48], [-7.15, 2.94, 20.66], [-6.92, -0.19, 21.66], [-6.52, -3.66, 22.2], [-11.64, 0.18, 22.39], [-5.56, 5.53, 22.46], [-9.11, -5.54, 22.98], [-9.54, 2.29, 23.73], [-5.64, -2.3, 24.2], [-8.27, 0.07, 24.2], [-6.69, 4.36, 24.45], [-3.15, -0.69, 24.64], [-6.63, -4.83, 26.34], [-6.55, 1.16, 25.47], [-8.48, -3.14, 26.25], [-5.15, -0.7, 26.27], [-7.78, 1.82, 27.65], [-7.89, -0.85, 28.4], [-6.45, 4.04, 28.17], [-10.59, 1.19, 28.02], [-5.59, -2.8, 27.98], [-11.21, -0.52, 41.18], [-13.38, -1.12, 40.76], [-12.05, 0.89, 40.79], [-11.45, 1.8, 39.11], [-11.25, -0.58, 38.76], [-9.92, 1.4, 38.42], [-12.86, -0.28, 37.03], [-11.53, 1.71, 36.68], [-11.35, -0.71, 36.33], [-10.74, 0.22, 34.94], [-12.97, -0.43, 34.59], [-11.64, 1.56, 34.24], [-12.17, -1.9, 32.86], [-10.84, 0.09, 32.48], [-13.05, -0.54, 32.17], [-12.46, 0.37, 30.6], [-12.29, -2.03, 30.54], [-10.94, -0.06, 29.97], [-7.65, 2.13, 41.18], [-9.83, 1.53, 40.76], [-8.49, 3.53, 40.79], [-7.9, 4.45, 39.11], [-7.7, 2.06, 38.76], [-6.37, 4.05, 38.42], [-9.3, 2.36, 37.03], [-7.97, 4.35, 36.68], [-7.8, 1.94, 36.33], [-7.18, 2.87, 34.94], [-9.41, 2.21, 34.59], [-8.09, 4.2, 34.23], [-8.62, 0.74, 32.84], [-7.29, 2.73, 32.49], [-9.51, 2.1, 32.17], [-8.91, 3.0, 30.6], [-8.72, 0.63, 30.47], [-7.39, 2.56, 30.09], [-4.1, 4.77, 41.18], [-6.27, 4.17, 40.76], [-4.94, 6.18, 40.79], [-4.34, 7.09, 39.11], [-4.14, 4.71, 38.76], [-13.48, -1.24, 38.42], [-5.75, 5.01, 37.03], [-4.42, 7.0, 36.68], [-4.25, 4.58, 36.33], [-3.63, 5.51, 34.94], [-5.86, 4.86, 34.58], [-4.53, 6.85, 34.24], [-5.08, 3.39, 32.83], [-3.73, 5.39, 32.52], [-5.95, 4.75, 32.13], [-5.33, 5.67, 30.66], [-5.17, 3.28, 30.43], [-3.79, 5.3, 30.11], [-9.95, -6.69, 41.18], [-1.46, 0.65, 40.76], [-10.79, -5.28, 40.79], [-10.19, -4.37, 39.11], [-9.99, -6.75, 38.76], [-8.67, -4.77, 38.42], [-0.94, 1.48, 37.03], [-10.27, -4.46, 36.68], [-10.1, -6.88, 36.33], [-9.48, -5.95, 34.94], [-1.05, 1.33, 34.59], [-10.38, -4.61, 34.24], [-0.25, -0.13, 32.86], [-9.59, -6.09, 32.52], [-1.14, 1.22, 32.16], [-11.18, -5.79, 30.61], [-0.34, -0.24, 30.51], [-9.64, -6.2, 30.11], [-6.39, -4.04, 41.18], [-8.57, -4.64, 40.76], [-7.24, -2.64, 40.79], [-6.64, -1.72, 39.11], [-6.44, -4.11, 38.76], [-5.11, -2.12, 38.42], [-8.05, -3.81, 37.03], [-6.72, -1.82, 36.68], [-6.54, -4.23, 36.33], [-5.92, -3.3, 34.94], [-8.15, -3.95, 34.59], [-6.82, -1.97, 34.23], [-7.36, -5.43, 32.86], [-6.03, -3.44, 32.49], [-8.25, -4.06, 32.15], [-7.65, -3.18, 30.6], [-7.47, -5.55, 30.55], [-6.12, -3.59, 30.06], [-2.84, -1.4, 41.18], [-5.01, -2.0, 40.76], [-3.68, 0.01, 40.79], [-3.08, 0.92, 39.11], [-2.88, -1.47, 38.76], [-1.56, 0.52, 38.42], [-4.49, -1.16, 37.03], [-3.16, 0.83, 36.68], [-2.99, -1.59, 36.33], [-2.37, -0.66, 34.94], [-4.6, -1.31, 34.58], [-3.27, 0.68, 34.23], [-3.8, -2.79, 32.84], [-2.46, -0.78, 32.49], [-4.67, -1.43, 32.14], [-4.09, -0.53, 30.63], [-7.56, 5.0, 30.45], [-2.59, -0.98, 29.99], [-1.69, 3.01, 41.18], [-3.86, 2.41, 40.76], [-2.53, 4.42, 40.79], [-12.6, -2.6, 39.11], [-1.74, 2.94, 38.76], [-11.07, -3.0, 38.42], [-3.34, 3.24, 37.03], [-12.68, -2.7, 36.68], [-1.84, 2.82, 36.33], [-11.88, -4.18, 34.94], [-3.46, 3.09, 34.59], [-12.78, -2.85, 34.24], [-2.66, 1.63, 32.84], [-11.99, -4.32, 32.51], [-3.56, 2.98, 32.17], [-2.94, 3.9, 30.68], [-2.75, 1.52, 30.48], [-12.07, -4.42, 30.13], [-8.8, -2.28, 41.18], [-10.97, -2.88, 40.76], [-9.64, -0.87, 40.79], [-9.04, 0.04, 39.11], [-8.84, -2.35, 38.76], [-7.52, -0.36, 38.42], [-10.45, -2.04, 37.03], [-9.12, -0.05, 36.68], [-8.95, -2.47, 36.33], [-8.33, -1.54, 34.94], [-10.56, -2.2, 34.59], [-9.23, -0.2, 34.23], [-9.77, -3.67, 32.85], [-8.43, -1.67, 32.49], [-10.64, -2.31, 32.14], [-10.06, -1.4, 30.65], [-9.86, -3.82, 30.43], [-8.56, -1.85, 30.04], [-5.25, 0.36, 41.18], [-7.42, -0.23, 40.76], [-6.09, 1.77, 40.79], [-5.49, 2.69, 39.11], [-5.29, 0.3, 38.76], [-3.96, 2.29, 38.42], [-6.9, 0.6, 37.03], [-5.57, 2.59, 36.68], [-5.39, 0.17, 36.33], [-4.78, 1.11, 34.94], [-7.01, 0.45, 34.58], [-5.68, 2.44, 34.23], [-6.2, -1.02, 32.84], [-4.88, 0.97, 32.48], [-7.1, 0.33, 32.15], [-6.48, 1.25, 30.64], [-6.3, -1.16, 30.48], [-4.97, 0.82, 30.05]], "relaxed_positions_A": [[-3.12, 6.66, 7.51], [-9.95, -6.43, 7.82], [-3.15, 4.01, 7.39], [-4.57, 0.18, 6.82], [-5.27, 3.82, 8.88], [-9.05, -1.19, 8.75], [-12.36, -3.22, 9.14], [-3.36, 0.77, 8.82], [-10.98, -5.17, 9.71], [-3.62, 7.65, 10.25], [-3.23, 4.34, 10.98], [-4.61, 0.07, 10.84], [-9.41, -2.08, 11.17], [-5.3, 2.37, 11.78], [-2.03, 2.39, 12.3], [-12.64, -2.41, 12.82], [-0.89, 0.18, 12.89], [-10.1, -3.66, 13.07], [-10.5, -0.19, 13.61], [-3.57, 2.94, 14.61], [-6.76, 0.92, 14.8], [-5.01, 4.89, 14.8], [-12.48, -1.03, 14.99], [-12.25, -4.16, 15.99], [-1.19, 0.31, 16.53], [-9.81, -3.79, 16.72], [-3.73, 1.56, 16.78], [-10.94, -1.58, 17.31], [-3.86, 6.36, 17.97], [-10.81, -6.37, 18.49], [-2.73, 4.14, 18.56], [-4.77, 0.31, 18.75], [-5.17, 3.78, 19.29], [-8.9, -1.03, 20.29], [-12.09, -3.04, 20.48], [-3.17, 0.92, 20.48], [-10.65, -5.0, 20.66], [-14.08, -0.19, 21.66], [-3.02, 4.27, 22.2], [-4.48, 0.18, 22.39], [-9.06, -2.41, 22.46], [-5.61, 2.39, 22.98], [-2.14, 2.76, 24.06], [-12.25, -2.17, 23.76], [-0.95, 0.52, 24.04], [-10.04, -3.67, 24.43], [-10.48, -0.25, 25.41], [-3.61, 3.22, 26.2], [-10.06, -6.76, 25.7], [-5.17, 5.05, 26.14], [-12.86, -1.02, 26.04], [-2.67, 4.67, 28.13], [-1.85, 0.01, 28.38], [-10.25, -3.91, 27.77], [-4.42, 1.56, 28.04], [-11.17, -1.45, 27.93], [-6.62, -1.27, 7.51], [-6.45, 1.5, 7.82], [-6.65, -3.92, 7.39], [-11.74, 0.18, 6.82], [-8.77, -4.11, 8.88], [-1.89, -1.19, 8.75], [-5.19, -3.22, 9.14], [-10.52, 0.77, 8.82], [-7.48, 2.76, 9.71], [-7.12, -0.28, 10.25], [-6.73, -3.59, 10.98], [-11.77, 0.07, 10.84], [-5.91, 5.85, 11.17], [-8.8, -5.56, 11.78], [-9.19, 2.39, 12.3], [-5.47, -2.41, 12.82], [-8.06, 0.18, 12.89], [-6.61, 4.27, 13.07], [-3.34, -0.19, 13.61], [-7.07, -5.0, 14.61], [-10.25, -7.01, 14.8], [-8.51, -3.04, 14.8], [-5.32, -1.03, 14.99], [-8.75, 3.78, 15.99], [-8.35, 0.31, 16.53], [-6.31, 4.14, 16.72], [-10.89, 1.56, 16.78], [-3.77, -1.58, 17.31], [-7.36, -1.58, 17.97], [-7.31, 1.56, 18.49], [-6.23, -3.79, 18.56], [-11.94, 0.31, 18.75], [-8.67, -4.16, 19.29], [-1.74, -1.03, 20.29], [-4.92, -3.04, 20.48], [-10.34, 0.92, 20.48], [-7.15, 2.94, 20.66], [-6.92, -0.19, 21.66], [-6.52, -3.66, 22.2], [-11.64, 0.18, 22.39], [-5.56, 5.53, 22.46], [-9.11, -5.54, 22.98], [-9.57, 2.32, 23.81], [-5.65, -2.3, 24.19], [-8.25, 0.1, 24.23], [-6.72, 4.32, 24.41], [-3.13, -0.69, 24.61], [-6.65, -4.77, 26.37], [-6.48, 1.12, 25.51], [-8.53, -3.12, 26.27], [-5.1, -0.78, 26.26], [-7.66, 1.73, 27.7], [-7.89, -0.88, 28.4], [-6.47, 4.01, 28.18], [-10.52, 1.21, 28.02], [-5.59, -2.79, 28.01], [-11.23, -0.52, 41.22], [-13.4, -1.12, 40.79], [-12.07, 0.89, 40.82], [-11.47, 1.81, 39.15], [-11.27, -0.58, 38.8], [-9.95, 1.41, 38.46], [-12.88, -0.28, 37.07], [-11.55, 1.71, 36.72], [-11.38, -0.71, 36.37], [-10.76, 0.22, 34.97], [-12.98, -0.44, 34.64], [-11.65, 1.56, 34.26], [-12.17, -1.9, 32.87], [-10.84, 0.09, 32.5], [-13.05, -0.55, 32.19], [-12.46, 0.36, 30.51], [-12.29, -2.02, 30.54], [-10.93, -0.07, 29.98], [-7.68, 2.13, 41.22], [-9.85, 1.53, 40.79], [-8.52, 3.53, 40.82], [-7.92, 4.45, 39.15], [-7.72, 2.06, 38.8], [-6.39, 4.05, 38.46], [-9.33, 2.36, 37.07], [-8.0, 4.36, 36.72], [-7.82, 1.94, 36.37], [-7.21, 2.87, 34.97], [-9.43, 2.23, 34.63], [-8.1, 4.21, 34.25], [-8.62, 0.75, 32.86], [-7.29, 2.73, 32.52], [-9.51, 2.11, 32.18], [-8.92, 3.0, 30.6], [-8.7, 0.63, 30.51], [-7.39, 2.56, 30.08], [-4.12, 4.77, 41.22], [-6.29, 4.17, 40.79], [-4.96, 6.18, 40.82], [-4.36, 7.1, 39.15], [-4.17, 4.71, 38.8], [-13.5, -1.24, 38.46], [-5.77, 5.01, 37.07], [-4.44, 7.0, 36.72], [-4.27, 4.58, 36.37], [-3.65, 5.51, 34.97], [-5.88, 4.86, 34.62], [-4.55, 6.85, 34.26], [-5.07, 3.39, 32.86], [-3.74, 5.38, 32.54], [-5.95, 4.75, 32.16], [-5.33, 5.67, 30.69], [-5.18, 3.29, 30.47], [-3.81, 5.28, 30.1], [-9.97, -6.69, 41.22], [-1.48, 0.65, 40.79], [-10.81, -5.28, 40.82], [-10.21, -4.36, 39.15], [-10.01, -6.75, 38.8], [-8.69, -4.76, 38.46], [-0.96, 1.48, 37.07], [-10.29, -4.46, 36.72], [-10.12, -6.88, 36.37], [-9.5, -5.95, 34.97], [-1.06, 1.34, 34.62], [-10.39, -4.61, 34.26], [-0.25, -0.13, 32.88], [-9.59, -6.07, 32.55], [-1.14, 1.23, 32.18], [-11.19, -5.79, 30.6], [-0.34, -0.23, 30.53], [-9.65, -6.19, 30.13], [-6.42, -4.04, 41.22], [-8.59, -4.64, 40.79], [-7.26, -2.64, 40.82], [-6.66, -1.72, 39.15], [-6.46, -4.11, 38.8], [-5.13, -2.12, 38.46], [-8.07, -3.81, 37.07], [-6.74, -1.82, 36.72], [-6.56, -4.23, 36.37], [-5.95, -3.3, 34.97], [-8.17, -3.95, 34.63], [-6.84, -1.96, 34.25], [-7.36, -5.42, 32.87], [-6.03, -3.42, 32.52], [-8.26, -4.06, 32.16], [-7.65, -3.2, 30.61], [-7.47, -5.56, 30.55], [-6.12, -3.58, 30.08], [-2.86, -1.4, 41.22], [-5.04, -2.0, 40.79], [-3.7, 0.01, 40.82], [-3.11, 0.92, 39.15], [-2.91, -1.46, 38.8], [-1.58, 0.52, 38.46], [-4.51, -1.16, 37.07], [-3.18, 0.83, 36.72], [-3.01, -1.59, 36.37], [-2.39, -0.66, 34.97], [-4.61, -1.3, 34.64], [-3.29, 0.68, 34.25], [-3.81, -2.78, 32.86], [-2.47, -0.77, 32.52], [-4.68, -1.42, 32.16], [-4.1, -0.54, 30.62], [-7.56, 5.0, 30.47], [-2.58, -0.98, 30.02], [-1.71, 3.01, 41.22], [-3.89, 2.41, 40.79], [-2.56, 4.42, 40.82], [-12.62, -2.6, 39.15], [-1.76, 2.94, 38.8], [-11.1, -3.0, 38.46], [-3.37, 3.25, 37.07], [-12.7, -2.7, 36.72], [-1.86, 2.82, 36.37], [-11.91, -4.18, 34.97], [-3.47, 3.1, 34.63], [-12.8, -2.84, 34.26], [-2.66, 1.63, 32.86], [-11.99, -4.32, 32.53], [-3.56, 2.99, 32.17], [-2.95, 3.88, 30.6], [-2.73, 1.51, 30.49], [-12.07, -4.44, 30.12], [-8.82, -2.28, 41.22], [-11.0, -2.88, 40.79], [-9.67, -0.87, 40.82], [-9.07, 0.04, 39.15], [-8.87, -2.35, 38.8], [-7.54, -0.36, 38.46], [-10.48, -2.04, 37.07], [-9.14, -0.05, 36.72], [-8.97, -2.47, 36.37], [-8.35, -1.54, 34.97], [-10.57, -2.19, 34.63], [-9.25, -0.2, 34.25], [-9.77, -3.66, 32.88], [-8.43, -1.67, 32.52], [-10.65, -2.31, 32.16], [-10.06, -1.41, 30.66], [-9.87, -3.82, 30.46], [-8.56, -1.86, 30.07], [-5.27, 0.37, 41.22], [-7.44, -0.23, 40.79], [-6.11, 1.77, 40.82], [-5.51, 2.69, 39.15], [-5.31, 0.3, 38.8], [-3.99, 2.29, 38.46], [-6.92, 0.6, 37.07], [-5.59, 2.59, 36.72], [-5.42, 0.17, 36.37], [-4.8, 1.11, 34.97], [-7.02, 0.45, 34.62], [-5.7, 2.44, 34.25], [-6.21, -1.02, 32.86], [-4.88, 0.99, 32.51], [-7.1, 0.34, 32.17], [-6.48, 1.25, 30.65], [-6.31, -1.14, 30.5], [-4.97, 0.82, 30.08]], "largest_force_eV_per_A": 0.073}, "notes_on_the_results": {"warnings": ["The Fermi level has reached r²SCAN's own valence band, whose carriers hold it back, so the barriers are less sure. The edges are read just behind the relaxed atoms.", "The joined cell has rearranged, moving an atom of Ag in Ag₃AsSe₃ by 2.3 Å, and another search could end elsewhere.", "The crystals have begun to react or mix, and the values include that. These atoms have lost at least half of their shortest bonds to their own crystal, and are bonded to the other: 1 Se of Ag₃AsSe₃ (from As to B) and 1 Ag of Ag₃AsSe₃ (from Se to B).", "In the joined cell, through much of the slab of Ag₃AsSe₃, some distances between neighbours have changed by about 0.5 Å beyond any strain, so it may no longer have the structure that is named."]}, "run_times": ["structure search with the learned potential PET-MAD and D3 (274 atoms): 578 s on 16 vCPUs (AMD EPYC).", "r²SCAN+rVV10 potentials and edges of a bulk crystal in our DFT code (14 atoms): 8 s on 16 vCPUs (AMD EPYC).", "HSE06 band edges of a bulk crystal in our DFT code (14 atoms): 40 s on 16 vCPUs (AMD EPYC).", "r²SCAN+rVV10 relaxation of a slab in our DFT code, 3 runs (112 to 274 atoms): 160 to 1,071 s each on 16 vCPUs (AMD EPYC).", "r²SCAN+rVV10 single point of a slab in our DFT code (274 atoms): 940 s on 60 vCPUs (Intel Xeon).", "r²SCAN+rVV10 single point of a slab in our DFT code, 2 runs (112 to 162 atoms): 136 to 219 s each on 16 vCPUs (AMD EPYC)."]}